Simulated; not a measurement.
{"property": "how strain changes a point defect's energies", "host": "monoclinic HfO2", "formula": "HfO2", "defect": "Si on a site of Hf paired with a vacancy of O", "symbol": "Si_Hf–v_O", "method": "Plane-wave PAW DFT, in a supercell of 144 sites with one k-point away from Γ, Gaussian smearing of 0.01 eV and no symmetry, at 0 K and without vibrations, dispersion or spin–orbit coupling. Each charge starts from its own lowest site, structure and spin, which a search of many sites, rebonded shapes and random moves had found in r²SCAN and HSE06, without strain and with an older build. HSE06 relaxed the atoms to 0.005 eV/Å without strain, and to 0.01 at each strain of the series. DD-r²SCAN and r²SCAN each moved the atoms again, without strain. Each method has its own lattice and elastic constants, and its cutoff's middle is 510 eV in HSE06, 570 eV in DD-r²SCAN and 570 eV in r²SCAN. DD-r²SCAN is a dielectric-dependent global hybrid on r²SCAN, whose 22.0% of exact exchange is the inverse of r²SCAN's optical permittivity. Each relaxed cell was searched for lower electronic states, with an open shell's net spin held. A strained one starts from the unstrained structure and magnetic order, so another form may come lower under strain. Dipoles come from the stress less the perfect supercell's, averaged over the defect's own symmetry. Charged formation energies have Kumagai and Oba's correction, with r²SCAN's static permittivity and its slope in the strain. Their dipoles take the band edge's own slope, in place of the program's estimated offset.", "known_error": "Against measurements, and as a share of their mean size, HSE06 missed the volumes of 12 dopants in Si, Ge, GaAs and diamond by 20% on average, the pressure shifts of 16 levels in Si, Ge, GaAs and InP by 19%, and the traceless dipoles of 6 defects in Si and diamond by 26%, with every clear sign right. Most of those levels' shifts are largely the band's own. No other host was checked, and so no oxide or nitride.", "definitions": "Strain and stress are positive in tension. The conventional cell's a lies along x and its b in the plane of x and y, and tensors are listed as xx, yy, zz, yz, xz and xy. The elastic dipole is minus the formation energy's slope in the strain, with the atoms' chemical potentials fixed. The relaxation volume is that energy's slope in the pressure, where 1 Å³ is 6.24 meV/GPa. It's the crystal's change of volume at a fixed number of sites. An atom's listed neighbours are only its nearest, and may leave out bonds that are over about a tenth longer. So these volumes and the series leave out the new site that a vacancy's atom may take elsewhere, which its formation volume and enthalpy would include. A charged defect's values depend on where its electrons go, and have the Fermi level tied to the valence band's top unless they name the conduction band. Where a strain splits either edge, dipoles and slopes take its mean, while the series takes the highest valence state and the lowest conduction one. Under biaxial strain the crystal is a film on the named plane with a free face, and under uniaxial stress a bar along the named direction with free sides, both by linear elasticity. The values hold only for the printed form and its copies under the host's symmetry. Any form on an unlike site or along an unlike bond wasn't strained, though it can lie close in energy and have slopes of the other sign.", "notes": ["By the search it can also take the charge -4 and -2, at which it wasn't strained.", "All the methods share a supercell and k-point that needn't have the host's symmetry. Where an unpaired electron has nearly equal orbitals to choose from, that can pick one or turn the dipole."], "host_crystal": {"space_group": "P2_1/c", "a_b_c_Å": {"HSE06": [5.127, 5.174, 5.302], "DD-r²SCAN": [5.102, 5.164, 5.274], "r²SCAN": [5.113, 5.182, 5.295]}, "β_in_HSE06_degrees": 99.6, "volume_per_atom_Å3": {"HSE06": 11.56, "DD-r²SCAN": 11.42, "r²SCAN": 11.53}, "bulk_modulus_GPa": {"HSE06": 209, "DD-r²SCAN": 202, "r²SCAN": 195}, "elastic_constants_in_HSE06_GPa": {"C11": 358, "C12": 180, "C13": 107, "C15": 45, "C22": 421, "C23": 174, "C25": -9, "C33": 305, "C35": 2, "C44": 97, "C46": -11, "C55": 101, "C66": 141}, "band_gap_eV": {"HSE06": 5.72, "DD-r²SCAN": 6.59, "r²SCAN": 4.59}, "gap_under_pressure_meV_per_GPa": {"HSE06": 0.4, "DD-r²SCAN": 7.8, "r²SCAN": 5.4}, "dipole_to_add_per_unit_charge_for_the_conduction_band_in_HSE06_eV": [0.9, 1.7, -2.1, 0.0, -2.7, 0.0]}, "states": [{"charge": 2, "net_spin_μB": 0, "structure_in_HSE06": {"point_group_within_0.1_Å": "1", "in_words": "One Si has 4 O at 1.66 to 1.70 Å, and lies 0.32 Å from a site of Hf, which in the perfect crystal has 7 neighbours at a mean 2.15 Å. One O lies between the sites, with 1 Si at 1.69 Å and 1 Hf at 2.14 Å. A site of O, which in the perfect crystal has 3 neighbours at a mean 2.08 Å, is empty, with 2 Hf at 2.13 to 2.21 Å and 1 Si at 2.19 Å from its middle. A site of O, which in the perfect crystal has 4 neighbours at a mean 2.20 Å, is empty, with 3 Hf at 2.28 to 2.33 Å and 1 Si at 2.45 Å from its middle. The host's other largest moves are O by 0.47 Å.", "nearest_atoms_Å": ["Si 0.57 -0.64 -1.10", "O -0.30 0.14 0.12", "O 1.82 -1.56 -0.50", "O 1.43 0.64 -1.74", "O -0.26 -1.72 -2.11", "Hf -0.20 1.60 1.68", "Hf 2.88 -1.13 1.30", "Hf -1.96 2.04 -1.54", "Hf -2.38 -1.15 1.26"]}, "Bader_charges_and_volumes_in_HSE06": "Si +3.29 e and 3.0 Å³; O -1.58 e and 16.2 Å³; the perfect host's Hf +2.77 e and 9.8 Å³; the perfect host's O -1.39 e and 12.5 Å³", "elastic_dipole_eV": {"HSE06": [-8.6, -5.1, 4.5, -10.0, 0.8, -6.9], "DD-r²SCAN": [-10.0, -6.1, 3.0, -10.3, 1.2, -7.1], "r²SCAN": [-8.8, -5.2, 3.4, -9.8, 1.0, -6.7]}, "relaxation_volume_Å3": {"HSE06": -1.6, "DD-r²SCAN": -2.6, "r²SCAN": -2.1}, "relaxation_volume_with_the_Fermi_level_at_the_conduction_band_Å3": {"HSE06": -1.5, "DD-r²SCAN": -0.1, "r²SCAN": -0.3}, "slopes_of_the_formation_energy": {"meV_per_%_of_biaxial_strain": {"(0 0 1)": {"HSE06": 181, "DD-r²SCAN": 193, "r²SCAN": 176}}, "meV_per_%_of_strain_under_uniaxial_stress": {"[1 0 0]": {"HSE06": 76, "DD-r²SCAN": 84, "r²SCAN": 76}}}}, {"charge": 0, "net_spin_μB": 0, "structure_in_HSE06": {"point_group_within_0.1_Å": "1", "in_words": "One Si has 3 O at 1.70 to 1.81 Å, and lies 0.67 Å from a site of Hf, which in the perfect crystal has 7 neighbours at a mean 2.15 Å. A site of O, which in the perfect crystal has 3 neighbours at a mean 2.08 Å, is empty, with 1 Si at 1.93 Å and 2 Hf at 2.19 to 2.23 Å from its middle. The host's other largest moves are O by 0.41 Å and O by 0.31 Å.", "nearest_atoms_Å": ["Si -0.65 0.71 0.06", "O 0.01 1.90 -0.95", "O -0.13 1.27 1.60", "O -2.27 1.38 0.52", "Hf 1.89 -2.33 -0.85", "Hf 1.42 -0.03 1.93"]}, "Bader_charges_and_volumes_in_HSE06": "Si +1.91 e and 13.6 Å³", "elastic_dipole_eV": {"HSE06": [0.9, 2.3, 5.3, 0.8, 1.4, -1.1], "DD-r²SCAN": [1.1, 1.9, 6.2, 0.9, 1.4, -1.0], "r²SCAN": [1.1, 1.9, 5.4, 0.7, 1.5, -1.1]}, "relaxation_volume_Å3": {"HSE06": 2.2, "DD-r²SCAN": 2.8, "r²SCAN": 2.5}, "slopes_of_the_formation_energy": {"meV_per_%_of_biaxial_strain": {"(0 0 1)": {"HSE06": 21, "DD-r²SCAN": 33, "r²SCAN": 27}}, "meV_per_%_of_strain_under_uniaxial_stress": {"[1 0 0]": {"HSE06": 13, "DD-r²SCAN": 8, "r²SCAN": 9}}}}, {"charge": -1, "net_spin_μB": 1, "structure_in_HSE06": {"point_group_within_0.04_Å": "1", "in_words": "One Si has 2 O at 1.69 to 1.73 Å, and lies 0.84 Å from a site of Hf, which in the perfect crystal has 7 neighbours at a mean 2.15 Å. A site of O, which in the perfect crystal has 3 neighbours at a mean 2.08 Å, is empty, with 1 Si at 1.42 Å, 1 Hf at 2.08 Å and 1 Hf at 2.24 Å from its middle. The largest moments, in μB, are 0.47 on Si and 0.16 on Hf.", "nearest_atoms_Å": ["Si -0.45 0.54 -0.07", "O -0.02 1.94 -0.92", "O -0.46 1.21 1.53", "Hf 1.64 -2.08 -0.67", "Hf 1.25 0.12 2.06"]}, "Bader_charges_and_volumes_in_HSE06": "Si +1.28 e and 16.3 Å³", "elastic_dipole_eV": {"HSE06": [8.5, -1.7, 1.9, -1.2, 0.5, 1.0], "DD-r²SCAN": [9.7, -2.0, 4.2, -1.2, 0.2, 1.2], "r²SCAN": [8.9, -2.2, 3.3, -1.3, 0.4, 1.0]}, "relaxation_volume_Å3": {"HSE06": 3.1, "DD-r²SCAN": 4.9, "r²SCAN": 4.3}, "relaxation_volume_with_the_Fermi_level_at_the_conduction_band_Å3": {"HSE06": 3.1, "DD-r²SCAN": 3.6, "r²SCAN": 3.4}, "slopes_of_the_formation_energy": {"meV_per_%_of_biaxial_strain": {"(0 0 1)": {"HSE06": -49, "DD-r²SCAN": -36, "r²SCAN": -34}}, "meV_per_%_of_strain_under_uniaxial_stress": {"[1 0 0]": {"HSE06": -87, "DD-r²SCAN": -101, "r²SCAN": -93}}}}], "levels": [{"transition": "(+2/0)", "notes": ["These charges' lowest forms are different centres, on unlike sites, along unlike axes or with their parts exchanged. So this level and its shifts hold only if the defect can move from one to the other."], "above_the_valence_band_eV": {"HSE06": 4.01, "DD-r²SCAN": 4.53, "r²SCAN": 3.24}, "growth_of_its_distance_from_the_valence_band_meV_per_GPa": {"HSE06": 12, "DD-r²SCAN": 17, "r²SCAN": 14}, "growth_of_its_distance_from_the_conduction_band_meV_per_GPa": {"HSE06": -12, "DD-r²SCAN": -9, "r²SCAN": -9}}, {"transition": "(0/-1)", "above_the_valence_band_eV": {"HSE06": 4.52, "DD-r²SCAN": 4.95, "r²SCAN": 3.68}, "growth_of_its_distance_from_the_valence_band_meV_per_GPa": {"HSE06": 5, "DD-r²SCAN": 13, "r²SCAN": 11}, "growth_of_its_distance_from_the_conduction_band_meV_per_GPa": {"HSE06": -5, "DD-r²SCAN": -5, "r²SCAN": -6}}], "agreement_of_the_methods": "Each of the defect's volumes and slopes has 3 methods. Of the 15 that aren't close to zero, they agree on every sign, and their range is a median 28% of the largest size. They agree on the order of the charges' volumes.", "series_in_HSE06": {"hydrostatic_pressure": {"volume_change_%": [-1.5, 0.0, 1.5], "pressure_GPa": [3.05, 0.0, -3.16], "band_gap_eV": [5.732, 5.718, 5.723], "charge_+2": {"change_in_formation_energy_meV": [-47, 0, -2], "the_same_at_the_conduction_band_meV": [-20, 0, 8], "mean_distance_from_Si_to_its_4_nearest_O_Å": [1.682, 1.68, 1.678], "mean_distance_from_an_empty_site_of_O_to_its_neighbours_less_any_that_has_left_its_site_Å": [2.239, 2.257, 2.277]}, "charge_0": {"change_in_formation_energy_meV": [40, 0, -49], "mean_distance_from_Si_to_its_3_nearest_O_Å": [1.747, 1.744, 1.742], "mean_distance_from_an_empty_site_of_O_to_its_neighbours_Å": [2.096, 2.116, 2.137]}, "charge_-1": {"change_in_formation_energy_meV": [69, 0, -55], "mean_distance_from_Si_to_its_2_nearest_O_Å": [1.712, 1.712, 1.713], "mean_distance_from_an_empty_site_of_O_to_its_neighbours_Å": [1.895, 1.913, 1.933]}, "(+2/0)_between_different_centres_above_the_valence_band_eV": [4.058, 4.015, 3.991], "(0/-1)_above_the_valence_band_eV": [4.551, 4.521, 4.515]}, "biaxial_strain_on_(0 0 1)": {"strain_%": [-2.0, -1.0, 0.0, 1.0, 2.0], "stress_GPa": [-8.91, -4.41, 0.0, 4.24, 8.28], "volume_change_per_unit_strain": 1.08, "band_gap_eV": [5.882, 5.782, 5.718, 5.67, 5.63], "rise_of_the_valence_top_beyond_its_mean_slope_meV": [-37, -8, 0, -7, -28], "charge_+2": {"change_in_formation_energy_meV": [-570, -228, 0, 122, 142], "the_same_at_the_conduction_band_meV": [-243, -100, 0, 26, -35], "mean_distance_from_Si_to_its_4_nearest_O_Å": [1.676, 1.678, 1.68, 1.68, 1.679], "mean_distance_from_an_empty_site_of_O_to_its_neighbours_less_any_that_has_left_its_site_Å": [2.226, 2.241, 2.257, 2.272, 2.287]}, "charge_0": {"change_in_formation_energy_meV": [-175, -53, 0, -9, -74], "mean_distance_from_Si_to_its_3_nearest_O_Å": [1.737, 1.741, 1.744, 1.747, 1.749], "mean_distance_from_an_empty_site_of_O_to_its_neighbours_Å": [2.058, 2.087, 2.116, 2.143, 2.169]}, "charge_-1": {"change_in_formation_energy_meV": [39, 32, 0, -64, -161], "mean_distance_from_Si_to_its_2_nearest_O_Å": [1.713, 1.713, 1.712, 1.712, 1.713], "mean_distance_from_an_empty_site_of_O_to_its_neighbours_Å": [1.875, 1.892, 1.913, 1.936, 1.96]}, "(+2/0)_between_different_centres_above_the_valence_band_eV": [4.212, 4.102, 4.015, 3.949, 3.906], "(0/-1)_above_the_valence_band_eV": [4.736, 4.606, 4.521, 4.467, 4.435]}, "uniaxial_stress_along_[1 0 0]": {"strain_%": [-1.0, 0.0, 1.0], "stress_GPa": [-2.48, 0.0, 2.59], "volume_change_per_unit_strain": 0.49, "band_gap_eV": [5.737, 5.718, 5.7], "charge_+2": {"change_in_formation_energy_meV": [-79, 0, 62], "the_same_at_the_conduction_band_meV": [-42, 0, 26], "mean_distance_from_Si_to_its_4_nearest_O_Å": [1.681, 1.68, 1.678], "mean_distance_from_an_empty_site_of_O_to_its_neighbours_less_any_that_has_left_its_site_Å": [2.251, 2.257, 2.266]}, "charge_0": {"change_in_formation_energy_meV": [-15, 0, 11], "mean_distance_from_Si_to_its_3_nearest_O_Å": [1.745, 1.744, 1.743], "mean_distance_from_an_empty_site_of_O_to_its_neighbours_Å": [2.112, 2.116, 2.12]}, "charge_-1": {"change_in_formation_energy_meV": [85, 0, -89], "mean_distance_from_Si_to_its_2_nearest_O_Å": [1.715, 1.712, 1.71], "mean_distance_from_an_empty_site_of_O_to_its_neighbours_Å": [1.913, 1.913, 1.914]}, "(+2/0)_between_different_centres_above_the_valence_band_eV": [4.047, 4.015, 3.989], "(0/-1)_above_the_valence_band_eV": [4.621, 4.521, 4.422]}}, "run_times": ["HSE06 relaxation and search for lower states of the perfect supercell, in the DFT code (144 atoms): 42 s on one H200.", "HSE06 relaxation and search for lower states, in the DFT code, 3 runs (143 atoms): 35 to 44 s each on one H200.", "HSE06 relaxations and searches for lower states under strain of the perfect supercell, in the DFT code, 2 runs (144 atoms): 76 to 92 s each on one H200.", "HSE06 relaxations and searches for lower states under strain of the perfect supercell, in the DFT code (144 atoms): 138 s on one H100.", "HSE06 relaxations and searches for lower states under strain, in the DFT code, 3 runs (143 atoms): 236 to 282 s each on one H200.", "DD-r²SCAN relaxation and search for lower states of the perfect supercell, in the DFT code (144 atoms): 56 s on one H200.", "DD-r²SCAN relaxation and search for lower states, in the DFT code, 3 runs (143 atoms): 52 to 62 s each on one H200.", "r²SCAN relaxation and search for lower states of the perfect supercell, in the DFT code (144 atoms): 178 s on 16 vCPUs (AMD EPYC).", "r²SCAN relaxation and search for lower states, in the DFT code, 3 runs (143 atoms): 191 to 337 s each on 16 vCPUs (AMD EPYC, Intel Xeon)."]}